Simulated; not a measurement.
{"material": "Fm-3m ScSe(100) on Pbam PbZrO₃(001)", "family": "metals on semiconductors and insulators", "design": {"substrate": "PbZrO3", "film": "ScSe", "fit": 1}, "method": "One abrupt interface between two stoichiometric slabs in vacuum, at 0 K, with the film strained to the substrate. Indices are on the axes of each space group's standard setting. Each crystal was relaxed beforehand in r²SCAN+rVV10 in VASP. The learned potential PET-MAD ranked its faces and endings, and with D3 chose the arrangement, and but for magnetic metals and some other magnets set the film's thinning and inner displacements and each slab's far face, which DFT holds as they are. r²SCAN+rVV10 in our DFT code (PAW, 480 eV, dipole correction) relaxed up to 6 Å on each side of the interface, and the same atoms of each slab alone, for up to three pairs of endings. The values are those of the pair with the highest work of separation less the cost of its two cuts, which is the potential's less what the bare slabs gain in DFT. Band edges are those of the unstrained bulk crystals in HSE06, plus any spin–orbit shift from r²SCAN in VASP, lined up by the atoms' potentials in each slab's middle, and followed to the interface along any field there.", "check_against_measurements": {"summary": "The barriers were compared with published measurements on 249 pairs, whatever face was measured and with a pair's two barriers related by its measured gap, and were 0.45 eV off for electrons and 0.53 for holes (root mean square), with the largest misses on wide gaps. Their differences between two substrates under one metal beat predicting none, though for electrons only narrowly without the gaps of over 5 eV, but those between two metals on one substrate didn't: they were 0.44 eV off against 0.38, though 70% of those measured at 0.2 eV or more had the right sign. The works were compared with those of 62 pairs, mostly from liquid drops on ceramics or glass and then raised by 28% (the median by which the solid metals' calculated surface energies exceed their liquids' measured surface tensions), and were 0.76 J/m² too high on average, most of all on nitrides, SiC and diamond, and their differences were worse than predicting none (1.04 against 0.54 J/m²). The dipole is unchecked. Where two metals' barriers were calculated to differ by 0.65 eV or more, the measured difference was typically a third of that, so a ranking of metals is the calculation's, and may not hold in real contacts. The 25 electron barriers that were calculated at 0.6 eV or less, with 1.5 eV or more for holes, were 0.5 eV too low on average. About a fifth of the library was added after this comparison: most of its magnets, ordered alloys and semimetals, every crystal of over 24 atoms, and those with Pr, Nd or a noble gas. Eleven electron barriers with those metals, seven of them Cr's, were then 0.77 eV off, or 0.43 without Cr on BN, which was 2.2 eV too low. Three more were stopped unfinished.", "properties": {"electron barrier": {"bar": "missed, with an error in a change of substrate of 0.63 eV, against a bar of 0.40 and 1.31 for predicting no change", "least_change_taken_as_resolved": "0.65 eV"}, "hole barrier": {"bar": "missed, with an error in a change of substrate of 0.80 eV, against a bar of 0.40 and 1.71 for predicting no change", "least_change_taken_as_resolved": "0.8 eV"}}, "failed": {"a barrier's change between two metals on one substrate": "an error of 0.44 eV, against a bar of 0.40 and 0.38 for predicting no change", "work of separation": "an error in a change of 1.04 J/m², against a bar of 0.45 and 0.54 for predicting no change"}}, "known_limit": "Against measurements of liquid metals on crystals with a gap, this method's works of separation did worse than predicting no change. They are those of ideal, clean faces, and can be many times the measured ones, above all on diamond, SiC and nitrides.", "warnings": ["Only those faces of PbZrO₃ that have small cells were tried, so it may have one of lower energy.", "Nothing tests how far the two crystals would react in time, or whether this interface could be grown. Other faces, endings or oxygen contents can give very different values."], "caution": "Some of these results are doubtful; see the notes after them.", "substrate": {"formula": "PbZrO3", "space_group": "Pbam", "lattice_lengths_A": [5.88, 11.804, 8.193], "face": "(001)", "cells_in_the_ending": 1, "outer_planes_before_relaxing": "O₄, Zr₄O₄ at 0.5 Å, Pb₄O₄ at 2.4 Å", "on_the_relaxed_bare_face": "each element's outermost atom lies at a depth of 0.0 Å for O, 0.6 Å for Zr and 1.9 Å for Pb", "hse06_gap_eV": 3.53, "r2scan_rvv10_gap_without_spin_orbit_coupling_eV": 3.12, "spin_orbit_coupling_included": true, "bare_ionisation_energy_eV": 5.91, "bare_electron_affinity_eV": 2.37}, "film": {"formula": "ScSe", "space_group": "Fm-3m", "lattice_lengths_A": [5.454, 5.454, 5.454], "face": "(100)", "cells_in_the_ending": 1, "outer_planes_before_relaxing": "ScSe, ScSe at 2.7 Å", "on_the_relaxed_bare_face": "each element's outermost atom lies at a depth of 0.0 Å for Se and 0.4 Å for Sc", "note": "The lattice lengths are the unstrained crystal's, and the bare levels the strained film's.", "bare_work_function_eV": 2.96}, "fit": "9 cells of ScSe(100) on 2 of PbZrO₃(001), with [01-1] along [100], in 138.8 Å² and 330 atoms; the film is strained by +2.0% and +1.7% in the plane and −0.3% along its normal", "values": {"electron_barrier_eV": -0.05, "hole_barrier_eV": 3.58, "work_of_separation_J_per_m2": 1.02, "shortest_distance_across_A": 2.03, "interface_dipole_eV": 0.63}, "standard_errors": {"work_of_separation_J_per_m2": 0.01, "electron_barrier_eV": 0.2, "hole_barrier_eV": 0.2, "interface_dipole_eV": 0.21}, "definitions": {"electron_barrier_eV": "The substrate's conduction edge less the Fermi level.", "hole_barrier_eV": "The Fermi level less the substrate's valence edge.", "work_of_separation_J_per_m2": "The energy to part the interface into two relaxed slabs, with the film still strained.", "shortest_distance_across_A": "The shortest distance between an atom of the substrate and one of the film.", "interface_dipole_eV": "How far joining raises the film's levels against the substrate's, from where a common vacuum level puts them.", "standard_errors": "Rough allowances for tied endings, a field in a slab, charge in r²SCAN's bands or a semimetal's gap on the k-mesh. They aren't statistical, and leave out the method's own error."}, "search": ["the learned potential PET-MAD, with D3's dispersion, relaxed 30 placings of 3 pairs of endings, and has a work of separation of 1.06 J/m² for this one", "PbZrO₃ ends, before relaxing and in one cell of its face, in O₄, Zr₄O₄ at 0.5 Å, Pb₄O₄ at 2.4 Å", "ScSe ends, before relaxing and in one cell of its face, in ScSe, ScSe at 2.7 Å"], "other_endings": ["in the same DFT with PbZrO₃ ending in Zr₄O₄, O₄ at 0.5 Å, Pb₄O₄ at 2.3 Å, which ranks 0.01 J/m² behind: electron barrier 0.03 eV, hole barrier 3.50 eV, dipole +0.50 eV and work of separation 1.01 J/m², with a bare ionisation energy of 5.96 eV for PbZrO₃ and Sc–O nearest across (its joined cell's furthest atom, of O, moved 0.98 Å; less sure, for the start of a reaction or of mixing)", "in the same DFT with PbZrO₃ ending in Pb₄O₄, Zr₄O₄ at 1.9 Å, O₄ at 2.3 Å, which ranks 0.50 J/m² behind: electron barrier 0.59 eV, hole barrier 2.94 eV, dipole +0.53 eV and work of separation 0.54 J/m², with a bare ionisation energy of 5.37 eV for PbZrO₃ and Sc–O nearest across (its joined cell's furthest atom, of O, moved 0.97 Å; less sure, for the start of a reaction or of mixing)", "another pair of endings ties with the first, in this ranking or in the potential's alone, so its values could have come first"], "bonding": "shortest distance across 2.03 Å (Sc–O, the film's atom first); contacts within 1.17 times their covalent radii and 0.7 Å of both atoms' shortest: Sc–O 7.2 per nm² at 2.03–2.31 Å, Se–Zr 5.8 per nm² at 2.60–3.38 Å", "structure": {"cell_A": [[11.761, 0.0, 0.0], [0.0, 11.804, 0.0], [0.0, 0.0, 50.4]], "symbols": "Pb Pb Pb Pb O O O O O O O O Zr Zr Zr Zr O O O O Pb Pb Pb Pb O O O O O O O O Zr Zr Zr Zr O O O O Pb Pb Pb Pb O O O O O O O O Zr Zr Zr Zr O O O O Pb Pb Pb Pb O O O O O O O O Zr Zr Zr Zr O O O O Pb Pb Pb Pb O O O O O O O O Zr Zr Zr Zr O O O O Pb Pb Pb Pb O O O O O O O O Zr Zr Zr Zr O O O O Pb Pb Pb Pb O O O O O O O O Zr Zr Zr Zr O O O O Pb Pb Pb Pb O O O O O O O O Zr Zr Zr Zr O O O O Pb Pb Pb Pb O O O O O O O O Zr Zr Zr Zr O O O O Pb Pb Pb Pb O O O O O O O O Zr Zr Zr Zr O O O O Pb Pb Pb Pb O O O O O O O O Zr Zr Zr Zr O O O O Pb Pb Pb Pb O O O O O O O O Zr Zr Zr Zr O O O O Sc Se Sc Se Sc Se Sc Se Sc Se Sc Se Sc Se Sc Se Sc Se Sc Se Sc Se Sc Se Sc Se Sc Se Sc Se Sc Se Sc Se Sc Se Sc Se Sc Se Sc Se Sc Se Sc Se Sc Se Sc Se Sc Se Sc Se Sc Se Sc Se Sc Se Sc Se Sc Se Sc Se Sc Se Sc Se Sc Se Sc Se Sc Se Sc Se Sc Se Sc Se Sc Se Sc Se Sc Se Sc Se", "substrate_atoms": 240, "positions_from_the_learned_potential_A": [[0.82, 1.59, 6.98], [4.79, 10.03, 7.32], [3.76, 4.32, 6.98], [1.85, 7.67, 7.33], [1.24, 9.85, 7.29], [4.61, 2.26, 7.45], [4.18, 7.85, 7.29], [1.67, 3.64, 7.45], [0.28, 0.32, 8.88], [3.23, 5.58, 8.88], [0.26, 6.09, 9.12], [3.19, 11.62, 9.12], [4.49, 7.27, 9.25], [1.43, 4.41, 9.39], [4.36, 1.49, 9.39], [1.54, 10.44, 9.25], [5.47, 9.19, 9.39], [0.03, 3.01, 9.89], [2.97, 2.89, 9.89], [2.53, 8.52, 9.39], [1.24, 1.54, 11.37], [4.63, 10.25, 11.39], [4.18, 4.36, 11.37], [1.69, 7.46, 11.39], [1.18, 10.56, 11.32], [4.71, 1.02, 11.4], [4.12, 7.15, 11.32], [1.77, 4.88, 11.4], [0.18, 2.82, 13.16], [5.7, 8.99, 13.16], [2.76, 8.72, 13.16], [3.12, 3.09, 13.16], [1.42, 4.43, 13.42], [4.46, 7.37, 13.42], [1.52, 10.34, 13.42], [4.36, 1.47, 13.42], [0.0, 5.9, 13.6], [2.94, 0.0, 13.6], [0.0, 0.0, 13.81], [2.94, 5.9, 13.81], [1.19, 1.45, 15.47], [4.69, 10.35, 15.47], [4.13, 4.45, 15.47], [1.75, 7.35, 15.47], [1.32, 9.95, 15.47], [4.56, 1.86, 15.47], [4.26, 7.76, 15.47], [1.62, 4.04, 15.47], [0.0, 0.0, 17.13], [2.94, 5.9, 17.13], [0.0, 5.9, 17.33], [2.94, 0.0, 17.33], [4.46, 7.37, 17.51], [1.42, 4.43, 17.51], [4.36, 1.47, 17.51], [1.52, 10.34, 17.51], [5.7, 8.99, 17.78], [0.18, 2.82, 17.78], [3.12, 3.09, 17.78], [2.76, 8.72, 17.78], [1.23, 1.52, 19.57], [4.65, 10.28, 19.57], [4.17, 4.38, 19.57], [1.71, 7.42, 19.57], [1.18, 10.69, 19.57], [4.7, 1.11, 19.57], [4.12, 7.01, 19.57], [1.76, 4.79, 19.57], [0.18, 2.82, 21.35], [5.7, 8.99, 21.35], [2.76, 8.72, 21.35], [3.12, 3.09, 21.35], [1.42, 4.43, 21.62], [4.46, 7.37, 21.62], [1.52, 10.34, 21.62], [4.36, 1.47, 21.62], [0.0, 5.9, 21.8], [2.94, 0.0, 21.8], [0.0, 0.0, 22.0], [2.94, 5.9, 22.0], [1.19, 1.45, 23.66], [4.69, 10.35, 23.66], [4.13, 4.45, 23.66], [1.75, 7.35, 23.66], [1.32, 9.95, 23.66], [4.56, 1.86, 23.66], [4.26, 7.76, 23.66], [1.62, 4.04, 23.66], [0.0, 0.0, 25.32], [2.94, 5.9, 25.32], [11.74, 5.82, 25.72], [2.96, 0.06, 25.58], [4.47, 7.35, 25.68], [1.48, 4.42, 25.67], [4.42, 1.47, 25.67], [1.53, 10.35, 25.67], [5.8, 8.9, 26.08], [0.21, 2.81, 26.04], [3.2, 3.1, 25.93], [2.91, 8.82, 26.06], [1.47, 1.66, 27.66], [4.47, 10.21, 27.69], [4.32, 4.32, 27.73], [1.62, 7.36, 27.68], [1.34, 10.89, 27.71], [4.6, 1.37, 28.07], [4.27, 6.8, 27.78], [1.98, 4.52, 27.81], [0.19, 2.83, 29.36], [5.8, 8.87, 29.19], [2.88, 8.85, 29.17], [2.84, 2.88, 30.29], [1.4, 4.5, 29.77], [4.37, 7.45, 29.69], [1.31, 10.21, 29.55], [4.1, 1.2, 30.09], [11.74, 5.87, 29.34], [2.68, 11.57, 30.35], [11.42, 11.41, 30.01], [2.7, 6.19, 30.26], [6.7, 1.59, 6.98], [10.67, 10.03, 7.32], [9.64, 4.32, 6.98], [7.73, 7.67, 7.33], [7.12, 9.85, 7.29], [10.49, 2.26, 7.45], [10.07, 7.85, 7.29], [7.55, 3.64, 7.45], [6.16, 0.32, 8.88], [9.11, 5.58, 8.88], [6.14, 6.09, 9.12], [9.07, 11.62, 9.12], [10.37, 7.27, 9.25], [7.31, 4.41, 9.39], [10.24, 1.49, 9.39], [7.42, 10.44, 9.25], [11.35, 9.19, 9.39], [5.91, 3.01, 9.89], [8.85, 2.89, 9.89], [8.41, 8.52, 9.39], [7.12, 1.54, 11.37], [10.51, 10.25, 11.39], [10.06, 4.36, 11.37], [7.57, 7.46, 11.39], [7.06, 10.56, 11.32], [10.59, 1.02, 11.4], [10.0, 7.15, 11.32], [7.65, 4.88, 11.4], [6.06, 2.82, 13.16], [11.58, 8.99, 13.16], [8.64, 8.72, 13.16], [9.0, 3.09, 13.16], [7.3, 4.43, 13.42], [10.34, 7.37, 13.42], [7.4, 10.34, 13.42], [10.24, 1.47, 13.42], [5.88, 5.9, 13.6], [8.82, 0.0, 13.6], [5.88, 0.0, 13.81], [8.82, 5.9, 13.81], [7.07, 1.45, 15.47], [10.57, 10.35, 15.47], [10.01, 4.45, 15.47], [7.63, 7.35, 15.47], [7.2, 9.95, 15.47], [10.44, 1.86, 15.47], [10.14, 7.76, 15.47], [7.5, 4.04, 15.47], [5.88, 0.0, 17.13], [8.82, 5.9, 17.13], [5.88, 5.9, 17.33], [8.82, 0.0, 17.33], [10.34, 7.37, 17.51], [7.3, 4.43, 17.51], [10.24, 1.47, 17.51], [7.4, 10.34, 17.51], [11.58, 8.99, 17.78], [6.06, 2.82, 17.78], [9.0, 3.09, 17.78], [8.64, 8.72, 17.78], [7.11, 1.52, 19.57], [10.53, 10.28, 19.57], [10.05, 4.38, 19.57], [7.59, 7.42, 19.57], [7.06, 10.69, 19.57], [10.59, 1.11, 19.57], [10.0, 7.01, 19.57], [7.64, 4.79, 19.57], [6.06, 2.82, 21.35], [11.58, 8.99, 21.35], [8.64, 8.72, 21.35], [9.0, 3.09, 21.35], [7.3, 4.43, 21.62], [10.34, 7.37, 21.62], [7.4, 10.34, 21.62], [10.24, 1.47, 21.62], [5.88, 5.9, 21.8], [8.82, 0.0, 21.8], [5.88, 0.0, 22.0], [8.82, 5.9, 22.0], [7.07, 1.45, 23.66], [10.57, 10.35, 23.66], [10.01, 4.45, 23.66], [7.63, 7.35, 23.66], [7.2, 9.95, 23.66], [10.44, 1.86, 23.66], [10.14, 7.76, 23.66], [7.5, 4.04, 23.66], [5.88, 0.0, 25.32], [8.82, 5.9, 25.32], [5.88, 5.83, 25.62], [8.84, 11.8, 25.46], [10.35, 7.39, 25.65], [7.37, 4.39, 25.7], [10.22, 1.48, 25.66], [7.4, 10.39, 25.67], [11.7, 8.9, 25.99], [6.1, 2.79, 26.11], [9.02, 3.11, 25.9], [8.72, 8.8, 26.03], [6.96, 1.73, 28.11], [10.31, 10.34, 27.63], [10.27, 4.42, 27.66], [7.43, 7.48, 27.63], [7.16, 10.93, 27.73], [10.29, 1.22, 27.75], [9.85, 6.82, 27.62], [7.63, 4.6, 28.0], [6.22, 3.11, 30.29], [11.74, 8.76, 28.91], [8.82, 8.86, 29.13], [9.27, 3.03, 30.37], [7.5, 4.75, 30.0], [10.35, 7.38, 29.45], [7.36, 10.3, 29.6], [10.43, 1.49, 29.67], [6.04, 6.22, 30.31], [8.9, 11.61, 30.05], [5.81, 11.52, 30.38], [9.07, 6.17, 30.47], [2.1, 6.9, 43.09], [4.06, 4.93, 43.42], [4.06, 4.94, 40.65], [2.1, 6.9, 40.53], [2.1, 6.91, 37.89], [4.06, 4.94, 37.89], [4.06, 4.97, 35.28], [2.08, 6.91, 35.08], [2.29, 6.65, 32.26], [4.18, 4.84, 32.65], [6.02, 6.9, 43.09], [7.98, 4.93, 43.42], [7.99, 4.94, 40.65], [6.02, 6.9, 40.53], [6.02, 6.91, 37.89], [7.98, 4.94, 37.89], [8.01, 5.04, 35.32], [6.01, 6.95, 35.18], [6.04, 6.79, 32.45], [7.82, 4.8, 32.76], [9.94, 6.9, 43.09], [0.14, 4.93, 43.42], [0.14, 4.94, 40.65], [9.94, 6.9, 40.53], [9.94, 6.91, 37.89], [0.14, 4.94, 37.89], [0.15, 4.95, 35.15], [9.96, 6.94, 35.15], [9.64, 6.67, 32.5], [0.15, 4.86, 32.35], [2.1, 2.97, 43.09], [4.06, 1.0, 43.42], [4.06, 1.0, 40.65], [2.1, 2.97, 40.53], [2.1, 2.97, 37.89], [4.06, 1.01, 37.89], [3.95, 0.92, 35.31], [2.09, 2.99, 35.19], [2.3, 2.95, 32.45], [4.17, 1.13, 32.76], [6.02, 2.97, 43.09], [7.98, 1.0, 43.42], [7.99, 1.0, 40.65], [6.02, 2.97, 40.53], [6.02, 2.97, 37.89], [7.98, 1.01, 37.89], [8.0, 0.97, 35.28], [6.02, 2.95, 35.21], [6.07, 2.88, 32.3], [8.0, 0.96, 32.65], [9.94, 2.97, 43.09], [0.14, 1.0, 43.42], [0.14, 1.0, 40.65], [9.94, 2.97, 40.53], [9.94, 2.97, 37.89], [0.14, 1.01, 37.89], [0.15, 1.01, 35.2], [9.93, 2.99, 35.18], [9.74, 3.04, 32.41], [0.1, 1.14, 32.46], [2.1, 10.84, 43.09], [4.06, 8.87, 43.42], [4.06, 8.87, 40.65], [2.1, 10.84, 40.53], [2.1, 10.84, 37.89], [4.06, 8.88, 37.89], [4.04, 8.87, 35.11], [2.05, 10.79, 35.16], [2.31, 11.14, 32.51], [4.08, 8.82, 32.28], [6.02, 10.84, 43.09], [7.98, 8.87, 43.42], [7.99, 8.87, 40.65], [6.02, 10.84, 40.53], [6.02, 10.84, 37.89], [7.98, 8.88, 37.89], [7.99, 8.87, 35.14], [6.01, 10.82, 35.17], [5.9, 11.01, 32.43], [7.92, 8.99, 32.27], [9.94, 10.84, 43.09], [0.14, 8.87, 43.42], [0.14, 8.87, 40.65], [9.94, 10.84, 40.53], [9.94, 10.84, 37.89], [0.14, 8.88, 37.89], [0.13, 8.87, 35.14], [9.96, 10.83, 35.09], [10.08, 10.95, 31.61], [0.14, 8.79, 32.09]], "relaxed_positions_A": [[0.82, 1.59, 6.98], [4.79, 10.03, 7.32], [3.76, 4.32, 6.98], [1.85, 7.67, 7.33], [1.24, 9.85, 7.29], [4.61, 2.26, 7.45], [4.18, 7.85, 7.29], [1.67, 3.64, 7.45], [0.28, 0.32, 8.88], [3.23, 5.58, 8.88], [0.26, 6.09, 9.12], [3.19, 11.62, 9.12], [4.49, 7.27, 9.25], [1.43, 4.41, 9.39], [4.36, 1.49, 9.39], [1.54, 10.44, 9.25], [5.47, 9.19, 9.39], [0.03, 3.01, 9.89], [2.97, 2.89, 9.89], [2.53, 8.52, 9.39], [1.24, 1.54, 11.37], [4.63, 10.25, 11.39], [4.18, 4.36, 11.37], [1.69, 7.46, 11.39], [1.18, 10.56, 11.32], [4.71, 1.02, 11.4], [4.12, 7.15, 11.32], [1.77, 4.88, 11.4], [0.18, 2.82, 13.16], [5.7, 8.99, 13.16], [2.76, 8.72, 13.16], [3.12, 3.09, 13.16], [1.42, 4.43, 13.42], [4.46, 7.37, 13.42], [1.52, 10.34, 13.42], [4.36, 1.47, 13.42], [0.0, 5.9, 13.6], [2.94, 0.0, 13.6], [0.0, 0.0, 13.81], [2.94, 5.9, 13.81], [1.19, 1.45, 15.47], [4.69, 10.35, 15.47], [4.13, 4.45, 15.47], [1.75, 7.35, 15.47], [1.32, 9.95, 15.47], [4.56, 1.86, 15.47], [4.26, 7.76, 15.47], [1.62, 4.04, 15.47], [0.0, 0.0, 17.13], [2.94, 5.9, 17.13], [0.0, 5.9, 17.33], [2.94, 0.0, 17.33], [4.46, 7.37, 17.51], [1.42, 4.43, 17.51], [4.36, 1.47, 17.51], [1.52, 10.34, 17.51], [5.7, 8.99, 17.78], [0.18, 2.82, 17.78], [3.12, 3.09, 17.78], [2.76, 8.72, 17.78], [1.23, 1.52, 19.57], [4.65, 10.28, 19.57], [4.17, 4.38, 19.57], [1.71, 7.42, 19.57], [1.18, 10.69, 19.57], [4.7, 1.11, 19.57], [4.12, 7.01, 19.57], [1.76, 4.79, 19.57], [0.18, 2.82, 21.35], [5.7, 8.99, 21.35], [2.76, 8.72, 21.35], [3.12, 3.09, 21.35], [1.42, 4.43, 21.62], [4.46, 7.37, 21.62], [1.52, 10.34, 21.62], [4.36, 1.47, 21.62], [0.0, 5.9, 21.8], [2.94, 0.0, 21.8], [0.0, 0.0, 22.0], [2.94, 5.9, 22.0], [1.19, 1.45, 23.66], [4.69, 10.35, 23.66], [4.13, 4.45, 23.66], [1.75, 7.35, 23.66], [1.32, 9.95, 23.66], [4.56, 1.86, 23.66], [4.26, 7.76, 23.66], [1.62, 4.04, 23.66], [0.0, 0.0, 25.32], [2.94, 5.9, 25.32], [11.72, 5.78, 25.71], [2.95, 0.08, 25.54], [4.48, 7.34, 25.72], [1.5, 4.4, 25.71], [4.43, 1.47, 25.74], [1.52, 10.35, 25.73], [5.8, 8.91, 26.05], [0.28, 2.75, 26.02], [3.28, 3.16, 25.88], [2.92, 8.83, 26.03], [1.52, 1.64, 27.76], [4.44, 10.2, 27.75], [4.3, 4.35, 27.78], [1.66, 7.31, 27.76], [1.28, 10.89, 27.72], [4.61, 1.37, 28.0], [4.29, 6.79, 27.77], [1.99, 4.5, 27.79], [0.17, 2.84, 29.28], [5.82, 8.87, 29.13], [2.89, 8.87, 29.15], [2.84, 2.89, 30.2], [1.42, 4.5, 29.84], [4.39, 7.44, 29.77], [1.33, 10.18, 29.65], [4.14, 1.22, 30.14], [11.73, 5.85, 29.24], [2.69, 11.61, 30.2], [11.4, 11.44, 29.95], [2.69, 6.21, 30.14], [6.7, 1.59, 6.98], [10.67, 10.03, 7.32], [9.64, 4.32, 6.98], [7.73, 7.67, 7.33], [7.12, 9.85, 7.29], [10.49, 2.26, 7.45], [10.07, 7.85, 7.29], [7.55, 3.64, 7.45], [6.16, 0.32, 8.88], [9.11, 5.58, 8.88], [6.14, 6.09, 9.12], [9.07, 11.62, 9.12], [10.37, 7.27, 9.25], [7.31, 4.41, 9.39], [10.24, 1.49, 9.39], [7.42, 10.44, 9.25], [11.35, 9.19, 9.39], [5.91, 3.01, 9.89], [8.85, 2.89, 9.89], [8.41, 8.52, 9.39], [7.12, 1.54, 11.37], [10.51, 10.25, 11.39], [10.06, 4.36, 11.37], [7.57, 7.46, 11.39], [7.06, 10.56, 11.32], [10.59, 1.02, 11.4], [10.0, 7.15, 11.32], [7.65, 4.88, 11.4], [6.06, 2.82, 13.16], [11.58, 8.99, 13.16], [8.64, 8.72, 13.16], [9.0, 3.09, 13.16], [7.3, 4.43, 13.42], [10.34, 7.37, 13.42], [7.4, 10.34, 13.42], [10.24, 1.47, 13.42], [5.88, 5.9, 13.6], [8.82, 0.0, 13.6], [5.88, 0.0, 13.81], [8.82, 5.9, 13.81], [7.07, 1.45, 15.47], [10.57, 10.35, 15.47], [10.01, 4.45, 15.47], [7.63, 7.35, 15.47], [7.2, 9.95, 15.47], [10.44, 1.86, 15.47], [10.14, 7.76, 15.47], [7.5, 4.04, 15.47], [5.88, 0.0, 17.13], [8.82, 5.9, 17.13], [5.88, 5.9, 17.33], [8.82, 0.0, 17.33], [10.34, 7.37, 17.51], [7.3, 4.43, 17.51], [10.24, 1.47, 17.51], [7.4, 10.34, 17.51], [11.58, 8.99, 17.78], [6.06, 2.82, 17.78], [9.0, 3.09, 17.78], [8.64, 8.72, 17.78], [7.11, 1.52, 19.57], [10.53, 10.28, 19.57], [10.05, 4.38, 19.57], [7.59, 7.42, 19.57], [7.06, 10.69, 19.57], [10.59, 1.11, 19.57], [10.0, 7.01, 19.57], [7.64, 4.79, 19.57], [6.06, 2.82, 21.35], [11.58, 8.99, 21.35], [8.64, 8.72, 21.35], [9.0, 3.09, 21.35], [7.3, 4.43, 21.62], [10.34, 7.37, 21.62], [7.4, 10.34, 21.62], [10.24, 1.47, 21.62], [5.88, 5.9, 21.8], [8.82, 0.0, 21.8], [5.88, 0.0, 22.0], [8.82, 5.9, 22.0], [7.07, 1.45, 23.66], [10.57, 10.35, 23.66], [10.01, 4.45, 23.66], [7.63, 7.35, 23.66], [7.2, 9.95, 23.66], [10.44, 1.86, 23.66], [10.14, 7.76, 23.66], [7.5, 4.04, 23.66], [5.88, 0.0, 25.32], [8.82, 5.9, 25.32], [5.88, 5.81, 25.57], [8.84, 11.8, 25.37], [10.34, 7.4, 25.68], [7.39, 4.39, 25.74], [10.24, 1.47, 25.68], [7.41, 10.39, 25.69], [11.7, 8.9, 25.93], [6.18, 2.74, 26.06], [9.09, 3.16, 25.82], [8.69, 8.78, 25.97], [6.96, 1.66, 28.1], [10.36, 10.41, 27.74], [10.37, 4.45, 27.66], [7.4, 7.48, 27.66], [7.17, 10.95, 27.71], [10.21, 1.17, 27.71], [9.84, 6.82, 27.62], [7.66, 4.6, 27.98], [6.26, 3.14, 30.32], [11.76, 8.75, 28.9], [8.81, 8.84, 29.11], [9.26, 3.11, 30.34], [7.57, 4.71, 29.99], [10.37, 7.38, 29.44], [7.37, 10.29, 29.6], [10.39, 1.53, 29.65], [6.1, 6.2, 30.26], [8.87, 11.63, 29.94], [5.81, 11.51, 30.33], [9.09, 6.18, 30.48], [2.1, 6.9, 43.07], [4.06, 4.94, 43.4], [4.06, 4.94, 40.63], [2.1, 6.9, 40.51], [2.1, 6.91, 37.88], [4.06, 4.94, 37.88], [4.05, 5.01, 35.22], [2.09, 6.93, 35.07], [2.32, 6.67, 32.22], [4.19, 4.84, 32.58], [6.02, 6.9, 43.07], [7.98, 4.94, 43.4], [7.98, 4.94, 40.63], [6.02, 6.9, 40.51], [6.02, 6.91, 37.88], [7.98, 4.94, 37.88], [8.02, 5.15, 35.3], [6.0, 6.96, 35.15], [6.02, 6.79, 32.39], [7.88, 4.78, 32.75], [9.94, 6.9, 43.07], [0.14, 4.94, 43.4], [0.14, 4.94, 40.63], [9.94, 6.9, 40.51], [9.94, 6.91, 37.88], [0.14, 4.94, 37.88], [0.15, 4.99, 35.08], [9.98, 6.94, 35.16], [9.64, 6.74, 32.5], [0.14, 4.9, 32.33], [2.1, 2.97, 43.07], [4.06, 1.0, 43.4], [4.06, 1.0, 40.63], [2.1, 2.97, 40.51], [2.1, 2.98, 37.88], [4.06, 1.01, 37.88], [3.93, 0.96, 35.26], [2.09, 3.02, 35.18], [2.31, 2.97, 32.41], [4.17, 1.13, 32.74], [6.02, 2.97, 43.07], [7.98, 1.0, 43.4], [7.98, 1.0, 40.63], [6.02, 2.97, 40.51], [6.02, 2.98, 37.88], [7.98, 1.01, 37.88], [8.03, 0.95, 35.24], [6.03, 2.97, 35.2], [6.05, 2.89, 32.32], [7.97, 0.95, 32.6], [9.94, 2.97, 43.07], [0.14, 1.0, 43.4], [0.14, 1.0, 40.63], [9.94, 2.97, 40.51], [9.94, 2.98, 37.88], [0.14, 1.01, 37.88], [0.16, 1.02, 35.18], [9.93, 3.0, 35.16], [9.79, 2.88, 32.36], [0.23, 1.15, 32.48], [2.1, 10.84, 43.07], [4.06, 8.87, 43.4], [4.06, 8.87, 40.63], [2.1, 10.84, 40.51], [2.1, 10.84, 37.88], [4.06, 8.88, 37.88], [4.05, 8.84, 35.04], [2.05, 10.78, 35.14], [2.33, 11.19, 32.43], [4.07, 8.86, 32.25], [6.02, 10.84, 43.07], [7.98, 8.87, 43.4], [7.98, 8.87, 40.63], [6.02, 10.84, 40.51], [6.02, 10.84, 37.88], [7.98, 8.88, 37.88], [8.01, 8.85, 35.09], [6.0, 10.83, 35.17], [5.92, 11.01, 32.4], [7.93, 8.97, 32.28], [9.94, 10.84, 43.07], [0.14, 8.87, 43.4], [0.14, 8.87, 40.63], [9.94, 10.84, 40.51], [9.94, 10.84, 37.88], [0.14, 8.88, 37.88], [0.08, 8.83, 35.02], [9.96, 10.84, 35.07], [10.08, 11.12, 31.57], [0.13, 8.79, 32.11]], "largest_force_eV_per_A": 0.029}, "notes_on_the_results": {"warnings": ["The Fermi level has reached r²SCAN's own conduction band, whose carriers hold it back, so the barriers are less sure. The edges are read just behind the relaxed atoms.", "A negative barrier's size isn't reliable, since the edges were corrected after the charge had settled, and the k-mesh misses the band's extremum. It means that there is little or no barrier, and that the other is about the gap.", "The crystals have begun to react or mix, and the values include that. These atoms have lost at least half of their shortest bonds to their own crystal, and are bonded to the other: 1 O of PbZrO₃ (from Zr to Sc)."]}, "run_times": ["structure search with the learned potential PET-MAD and D3 (330 atoms): 903 s on 16 vCPUs (Intel Xeon).", "r²SCAN+rVV10 potentials and edges of a bulk crystal in our DFT code (40 atoms): 16 s on 16 vCPUs (Intel Xeon).", "HSE06 band edges of a bulk crystal in our DFT code (40 atoms): 50 s on 60 vCPUs (AMD EPYC).", "r²SCAN+rVV10 relaxation of a slab in our DFT code, 7 runs (90 to 330 atoms): 171 to 2,687 s each on 16 vCPUs (AMD EPYC).", "r²SCAN+rVV10 single point of a slab in our DFT code, 5 runs (240 to 330 atoms): 132 to 953 s each on 60 vCPUs (AMD EPYC, Intel Xeon).", "r²SCAN+rVV10 single point of a slab in our DFT code, 2 runs (90 to 240 atoms): 102 to 396 s each on 16 vCPUs (AMD EPYC, Intel Xeon)."]}